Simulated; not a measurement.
{"formula": "MoAt3", "space_group": "P6_3/mcm", "property": "orbital make-up of the electronic states", "method": {"name": "r²SCAN+rVV10, with Löwdin's projections of the states", "program": "our DFT code", "known_error": "In our tests on 61 crystals, our DFT code and VASP agreed within 0.05 eV on a centre and 1 point on a share nine times in ten, but another choice of orbitals often changes a share by 10 to 60% of itself, and typically moves a centre by 0.1 eV, or by 0.3 for an early metal's d and 0.7 for a metal's p."}, "notes": ["Our DFT code projects the states on free atoms' orbitals, made orthogonal by Löwdin's method, and our own script averages over energy, so counts and shares are approximate.", "A shell's centre is the mean energy of the middle 80% of its filled states, over all its element's atoms, and its marks are the means around their 10% and 90% points. Its count includes its share of the bonds, so a formally empty shell has one too.", "Energies are from the valence-band top, and states are counted down to −17 eV. A shell may have gaps between its marks, so its centre is a mean and needn't be a level. Weight in a distant band can pull a mark far out, and the centre too.", "The shares of the highest filled and the lowest empty state are means over any states that are degenerate with them. Those within 0.3 eV can differ, since a flatter band nearby can outweigh that state.", "The rest of the states lies in shells that aren't named, such as most elements' outer s, or in no orbital, as between the atoms. Most metals' empty p shells aren't projected on, so their neighbours' counts and shares take in part of that weight.", "These states are calculated without spin–orbit coupling, which would split At 6p, and could mix or swap the make-up of the band edges.", "The remaining notes are on the crystal's structure and ground state.", "Nearly all the compounds of At from which the hull is built are copies of like elements' compounds, so a missing competing phase is likelier than usual.", "Spin–orbit coupling, left out unless a result names it, is strong in At. In our r²SCAN tests it raised four astatides' formation energies by 0.2 eV per At atom, lowered KAtF₄'s by as much, and narrowed the astatides' gaps by up to 0.9 eV.", "Without a U, the gap in r²SCAN+rVV10 of a compound with moments on an open d shell can be several times too narrow.", "With spin–orbit coupling a gap in r²SCAN+rVV10 is usually too narrow, so it needn't be nearer the real one than the gap without.", "r²SCAN+rVV10 can choose the wrong magnetic order, or give one to a crystal that really has none."], "caution": "The crystal's structure or ground state is in some doubt; see the notes after the results.", "structure": {"cell": {"a": 7.31, "c": 6.687}, "sites": [["Mo", "2b", 0, 0, 0], ["At", "6g", 0.3229, 0, 0.25]], "relaxed_in": "r²SCAN+rVV10", "starting_structure": "a guess, made by putting other elements into another crystal's structure, with its cell estimated from like compounds, by learned potentials and a fit to DFT's volumes"}, "values": {"filled_shells": {"Mo 4d": {"electrons_per_atom": 5.0, "centre_eV": -2.02, "lower_mark_eV": -4.1, "upper_mark_eV": -0.3}, "At 6p": {"electrons_per_atom": 5.1, "centre_eV": -2.23, "lower_mark_eV": -4.0, "upper_mark_eV": -0.4}}, "shares_within_0.3_eV_of_the_valence_band_top_percent": {"At 6p": 60, "Mo 4d": 39, "the rest": 1}, "shares_within_0.3_eV_of_the_conduction_band_bottom_percent": {"Mo 4d": 70, "At 6p": 25, "the rest": 5}, "shares_of_the_highest_filled_state_percent": {"At 6p": 51, "Mo 4d": 48, "the rest": 1}, "shares_of_the_lowest_empty_state_percent": {"Mo 4d": 72, "At 6p": 24, "the rest": 4}}, "ground_state": {"method": "r²SCAN+rVV10", "program": "our DFT code", "energy_above_hull_meV_per_atom": 33, "magnetic_order": "antiferromagnetic"}, "notes_on_the_results": {"notes": ["The remaining notes are on the crystal's structure and ground state.", "The ground state's band edges weren't searched for again with spin–orbit coupling, so its gap with that may be too wide."]}, "run_times": {"this_property": ["Our DFT code, r²SCAN+rVV10 single point with density of states (16 atoms, 48 k-points, 360-point k-mesh for the density of states, spin-polarised): 2.9 min on 16 vCPUs (Intel Xeon)."]}}